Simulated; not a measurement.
{"formula": "Sc3ZrGa12", "space_group": "P4/mmm", "property": "plasma frequency and Fermi velocity", "method": {"name": "r²SCAN", "program": "The DFT code and BoltzTraP2 26.3.1", "known_error": "In our tests on 28 metals, its plasma frequencies missed the measured ones by 13% in the median and were mostly too high, most of all in the magnets Fe and FeSn, at 1.7 and 2.6 times the measured."}, "notes": ["BoltzTraP2 interpolated the bands from 3570 irreducible k-points. The sums over the Fermi surface are at 300 K, without spin–orbit coupling. The plasma frequency is Drude's, unscreened. All electrons are taken to have one mean free path λ, which isn't calculated. Correlations that make electrons heavier are left out."], "structure": {"cell": {"a": 4.076, "c": 16.315}, "sites": [["Sc", "1a", 0, 0, 0], ["Sc", "2g", 0, 0, 0.2501], ["Zr", "1b", 0, 0, 0.5], ["Ga", "1c", 0.5, 0.5, 0], ["Ga", "1d", 0.5, 0.5, 0.5], ["Ga", "2h", 0.5, 0.5, 0.2497], ["Ga", "4i", 0, 0.5, 0.1247], ["Ga", "4i", 0, 0.5, 0.373]], "relaxed_in": "r²SCAN", "starting_structure": "a guess, made by putting other elements into another crystal's structure, and relaxing or resizing it with learned potentials"}, "values": {"plasma_frequency_eV": 6.1, "rms_fermi_velocity_1e5_m_per_s": 8.28, "resistivity_times_mean_free_path_1e-16_ohm_m2": 12.0, "lowest_plasma_frequency_eV": 6.04, "highest_plasma_frequency_eV": 6.13, "resistivity_times_mean_free_path_along_best_axis_1e-16_ohm_m2": 11.8, "resistivity_times_mean_free_path_along_worst_axis_1e-16_ohm_m2": 12.5}, "ground_state": {"method": "r²SCAN", "program": "dft", "energy_above_hull_meV_per_atom": 6, "magnetic_order": "none"}, "notes_on_the_results": {"notes": ["The plasma frequency is 6.13 eV in the ab plane and 6.04 along c, with a root mean square of 6.10. On their own k-mesh, these sums have 0.35 states per eV and atom at the Fermi level.", "The resistivity times λ is 11.8 × 10⁻¹⁶ Ω m² in the ab plane and 12.5 along c, with a harmonic mean of 12.0."]}, "run_times": {"this_property": ["r²SCAN single point with band energies, 13 runs (16 atoms, 196 k-points): from 13 s (bands at 90 k-points) to 85 s (bands at 1,190 k-points) on 16 vCPUs, summing to 9.4 min.", "BoltzTraP2, band interpolation and Boltzmann transport, 5 runs (16 atoms, 8 bands): from 9 s (40 irreducible k-points) to 20 s (1,309 irreducible k-points) on 4 vCPUs (Intel Xeon), summing to 66 s.", "BoltzTraP2, band interpolation and Boltzmann transport (16 atoms, 8 bands, 3,570 irreducible k-points): 67 s on 32 vCPUs (Intel Xeon).", "Together these used 3.2 vCPU-hours."]}}